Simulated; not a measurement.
{"material": "F-43m ZnS(110) on F-43m BAs(110)", "family": "junctions of semiconductors and insulators", "design": {"substrate": "BAs", "film": "ZnS", "fit": 1}, "method": "One abrupt interface between two stoichiometric slabs in vacuum, at 0 K, with the film strained to the substrate. Indices are on the axes of each space group's standard setting. Each crystal was relaxed beforehand in r²SCAN+rVV10 in VASP. The learned potential PET-MAD ranked its faces and endings, and with D3 chose the arrangement, and but for magnetic metals and some other magnets set the film's thinning and inner displacements and each slab's far face, which DFT holds as they are. r²SCAN+rVV10 in our DFT code (PAW, 480 eV, dipole correction) relaxed up to 6 Å on each side of the interface, and the same atoms of each slab alone, for up to three pairs of endings. The values are those of the pair with the highest work of separation less the cost of its two cuts, which is the potential's less what the bare slabs gain in DFT. Band edges are those of the unstrained bulk crystals in HSE06, plus any spin–orbit shift from r²SCAN in VASP, lined up by the atoms' potentials in each slab's middle, and followed to the interface along any field there.", "check_against_measurements": {"summary": "The valence offsets were compared with published measurements on 103 pairs, whatever face was measured, and the conduction offsets on 40, many of them derived from measured gaps. They were 0.91 and 0.93 eV off (root mean square). Half of the valence offsets were within 0.38 eV, but 19 missed by over 1 eV, and the worst by 3.9 eV. Sorted afterwards, those with a face that is said to be made neutral by a partly filled plane, or with a warning of a field, did no better than predicting no change, and those with a gap of over 6 eV were about 1.2 eV off. The work and the dipole are unchecked. About a fifth of the library was added after this comparison: most of its magnets, ordered alloys and semimetals, every crystal of over 24 atoms, and those with Pr, Nd or a noble gas.", "properties": {"valence offset": {"bar": "missed, with a mean error in a change of 0.92 eV, against a bar of 0.35 and 1.76 for predicting no change", "least_change_taken_as_resolved": "0.95 eV"}, "conduction offset": {"bar": "missed, with a mean error in a change of 0.70 eV, against a bar of 0.35 and 1.42 for predicting no change", "least_change_taken_as_resolved": "0.95 eV"}}}, "known_limit": "Our DFT code often warns that a k-mesh, which is shifted off Γ, lacks the crystal's symmetry. For 107 bulk crystals with that warning, the HSE06 gaps were within 0.1 eV of VASP's. Its effect on the slabs is untested.", "warnings": ["Nothing tests how far the two crystals would react in time, or whether this interface could be grown. Other faces, endings or oxygen contents can give very different values."], "substrate": {"formula": "BAs", "space_group": "F-43m", "lattice_lengths_A": [4.78, 4.78, 4.78], "face": "(110)", "cells_in_the_ending": 1, "outer_planes_before_relaxing": "BAs, BAs at 1.7 Å", "on_the_relaxed_bare_face": "each element's outermost atom lies at a depth of 0.0 Å for As and 0.5 Å for B", "hse06_gap_eV": 1.75, "r2scan_rvv10_gap_without_spin_orbit_coupling_eV": 1.34, "spin_orbit_coupling_included": true, "bare_ionisation_energy_eV": 5.45, "bare_electron_affinity_eV": 3.7}, "film": {"formula": "ZnS", "space_group": "F-43m", "lattice_lengths_A": [5.37, 5.37, 5.37], "face": "(110)", "cells_in_the_ending": 1, "outer_planes_before_relaxing": "ZnS, ZnS at 1.9 Å", "on_the_relaxed_bare_face": "each element's outermost atom lies at a depth of 0.0 Å for S and 0.5 Å for Zn", "note": "The lattice lengths are the unstrained crystal's, and the bare levels the strained film's.", "hse06_gap_eV": 3.4, "r2scan_rvv10_gap_without_spin_orbit_coupling_eV": 2.7, "spin_orbit_coupling_included": true, "bare_ionisation_energy_eV": 6.76, "bare_electron_affinity_eV": 3.36}, "fit": "3 cells of ZnS(110) on 4 of BAs(110), with [1-1-2] along [1-10], in 64.6 Å² and 172 atoms; the film is strained by +2.8% and +2.8% in the plane and −1.8% along its normal", "values": {"valence_offset_eV": -1.63, "conduction_offset_eV": 0.02, "work_of_separation_J_per_m2": 0.77, "shortest_distance_across_A": 1.94, "interface_dipole_eV": -0.32, "alignment": "between types I and II, as the two conduction edges are nearly level"}, "standard_errors": {}, "definitions": {"valence_offset_eV": "The film's valence edge less the substrate's.", "conduction_offset_eV": "The film's conduction edge less the substrate's.", "work_of_separation_J_per_m2": "The energy to part the interface into two relaxed slabs, with the film still strained.", "shortest_distance_across_A": "The shortest distance between an atom of the substrate and one of the film.", "interface_dipole_eV": "How far joining raises the film's levels against the substrate's, from where a common vacuum level puts them."}, "search": ["the learned potential PET-MAD, with D3's dispersion, relaxed 32 placings, and has a work of separation of 0.81 J/m² for this one", "BAs ends, before relaxing and in one cell of its face, in BAs, BAs at 1.7 Å", "ZnS ends, before relaxing and in one cell of its face, in ZnS, ZnS at 1.9 Å"], "other_endings": [], "bonding": "shortest distance across 1.94 Å (S–B, the film's atom first); contacts within 1.17 times their covalent radii and 0.7 Å of both atoms' shortest: S–B 3.1 per nm² at 1.94–1.95 Å, Zn–B 1.5 per nm² at 2.05 Å, S–As 1.5 per nm² at 2.24 Å, Zn–As 4.6 per nm² at 2.38–2.60 Å", "structure": {"cell_A": [[6.761, 0.0, 0.0], [0.0, 9.561, 0.0], [0.0, 0.0, 56.0]], "symbols": "B As B As B As B As B As B As B As B As B As B As B As B As B As B As B As B As B As B As B As B As B As B As B As B As B As B As B As B As B As B As B As B As B As B As B As B As B As B As B As B As B As B As B As B As B As B As B As B As B As B As B As B As B As B As B As B As Zn S Zn S Zn S Zn S Zn S Zn S Zn S Zn S Zn S Zn S Zn S Zn S Zn S Zn S Zn S Zn S Zn S Zn S Zn S Zn S Zn S Zn S Zn S Zn S Zn S Zn S Zn S Zn S Zn S Zn S", "substrate_atoms": 112, "positions_from_the_learned_potential_A": [[1.69, 2.12, 8.14], [6.76, 1.12, 7.62], [6.76, 4.78, 9.44], [1.69, 3.61, 9.46], [1.69, 2.38, 11.16], [0.0, 1.19, 11.14], [0.0, 0.0, 12.84], [1.69, 3.59, 12.84], [1.69, 2.39, 14.53], [0.0, 1.2, 14.53], [0.0, 0.0, 16.22], [1.69, 3.59, 16.22], [1.69, 2.39, 17.91], [0.0, 1.2, 17.91], [0.0, 4.78, 19.6], [1.69, 3.59, 19.6], [1.69, 2.39, 21.29], [0.0, 1.2, 21.29], [0.0, 0.0, 22.98], [1.69, 3.59, 22.98], [1.69, 2.39, 24.67], [0.0, 1.2, 24.67], [0.0, 9.55, 26.32], [1.7, 3.6, 26.34], [1.69, 2.38, 27.99], [0.01, 1.21, 27.96], [0.06, 0.1, 29.64], [1.61, 3.52, 29.75], [1.69, 6.9, 8.14], [6.76, 5.9, 7.62], [6.76, 9.56, 9.44], [1.69, 8.39, 9.46], [1.69, 7.16, 11.16], [0.0, 5.97, 11.14], [0.0, 4.78, 12.84], [1.69, 8.37, 12.84], [1.69, 7.17, 14.53], [0.0, 5.98, 14.53], [0.0, 4.78, 16.22], [1.69, 8.37, 16.22], [1.69, 7.17, 17.91], [0.0, 5.98, 17.91], [0.0, 9.56, 19.6], [1.69, 8.37, 19.6], [1.69, 7.17, 21.29], [0.0, 5.98, 21.29], [0.0, 4.78, 22.98], [1.69, 8.37, 22.98], [1.69, 7.17, 24.67], [0.0, 5.98, 24.67], [0.0, 4.79, 26.4], [1.68, 8.35, 26.35], [1.68, 7.14, 28.06], [6.74, 5.98, 28.15], [6.65, 4.66, 29.81], [1.73, 8.48, 29.62], [5.07, 2.12, 8.14], [3.38, 1.12, 7.62], [3.38, 4.78, 9.44], [5.07, 3.61, 9.46], [5.07, 2.38, 11.16], [3.38, 1.19, 11.14], [3.38, 0.0, 12.84], [5.07, 3.59, 12.84], [5.07, 2.39, 14.53], [3.38, 1.2, 14.53], [3.38, 0.0, 16.22], [5.07, 3.59, 16.22], [5.07, 2.39, 17.91], [3.38, 1.2, 17.91], [3.38, 4.78, 19.6], [5.07, 3.59, 19.6], [5.07, 2.39, 21.29], [3.38, 1.2, 21.29], [3.38, 0.0, 22.98], [5.07, 3.59, 22.98], [5.07, 2.39, 24.67], [3.38, 1.2, 24.67], [3.37, 9.53, 26.36], [5.07, 3.59, 26.33], [5.05, 2.31, 27.92], [3.37, 1.18, 28.04], [3.48, 0.05, 29.83], [5.01, 3.46, 29.57], [5.07, 6.9, 8.14], [3.38, 5.9, 7.62], [3.38, 9.56, 9.44], [5.07, 8.39, 9.46], [5.07, 7.16, 11.16], [3.38, 5.97, 11.14], [3.38, 4.78, 12.84], [5.07, 8.37, 12.84], [5.07, 7.17, 14.53], [3.38, 5.98, 14.53], [3.38, 4.78, 16.22], [5.07, 8.37, 16.22], [5.07, 7.17, 17.91], [3.38, 5.98, 17.91], [3.38, 9.56, 19.6], [5.07, 8.37, 19.6], [5.07, 7.17, 21.29], [3.38, 5.98, 21.29], [3.38, 4.78, 22.98], [5.07, 8.37, 22.98], [5.07, 7.17, 24.67], [3.38, 5.98, 24.67], [3.39, 4.79, 26.35], [5.07, 8.36, 26.35], [5.1, 7.22, 28.08], [3.39, 6.05, 28.06], [3.32, 4.51, 29.31], [5.17, 8.44, 29.76], [0.64, 3.51, 47.85], [2.61, 4.51, 48.38], [3.71, 3.74, 46.51], [5.93, 4.56, 46.44], [0.33, 3.73, 44.55], [0.31, 1.36, 44.59], [3.71, 3.74, 42.71], [5.93, 4.56, 42.71], [0.33, 3.74, 40.85], [2.55, 4.56, 40.85], [3.71, 3.74, 38.98], [5.93, 4.56, 38.98], [0.33, 3.74, 37.12], [0.3, 1.37, 37.12], [3.75, 3.73, 35.28], [5.96, 4.58, 35.26], [0.41, 3.88, 33.37], [0.09, 1.54, 33.48], [3.49, 3.24, 31.48], [6.17, 5.05, 31.62], [2.9, 6.7, 47.85], [4.86, 7.7, 48.38], [5.97, 6.92, 46.51], [1.43, 7.74, 46.44], [2.59, 6.92, 44.55], [2.56, 4.55, 44.59], [5.96, 6.92, 42.71], [1.42, 7.74, 42.71], [2.58, 6.92, 40.85], [4.8, 7.74, 40.85], [5.96, 6.92, 38.98], [1.42, 7.74, 38.98], [2.58, 6.92, 37.12], [2.55, 4.56, 37.12], [6.03, 6.91, 35.34], [1.46, 7.72, 35.2], [2.72, 6.79, 33.38], [2.7, 4.43, 33.31], [5.91, 7.28, 31.69], [1.42, 7.78, 31.74], [5.15, 0.32, 47.85], [0.35, 1.33, 48.38], [1.46, 0.55, 46.51], [3.68, 1.37, 46.44], [4.84, 0.55, 44.55], [4.81, 7.74, 44.59], [1.45, 0.55, 42.71], [3.68, 1.37, 42.71], [4.83, 0.55, 40.85], [0.3, 1.37, 40.85], [1.45, 0.55, 38.98], [3.68, 1.37, 38.98], [4.83, 0.55, 37.12], [4.8, 7.74, 37.12], [1.4, 0.55, 35.21], [3.6, 1.38, 35.27], [4.7, 0.53, 33.41], [4.79, 7.79, 33.59], [0.71, 1.06, 31.35], [3.28, 0.93, 31.55]], "relaxed_positions_A": [[1.69, 2.12, 8.14], [6.76, 1.12, 7.62], [6.76, 4.78, 9.44], [1.69, 3.61, 9.46], [1.69, 2.38, 11.16], [0.0, 1.19, 11.14], [0.0, 0.0, 12.84], [1.69, 3.59, 12.84], [1.69, 2.39, 14.53], [0.0, 1.2, 14.53], [0.0, 0.0, 16.22], [1.69, 3.59, 16.22], [1.69, 2.39, 17.91], [0.0, 1.2, 17.91], [0.0, 4.78, 19.6], [1.69, 3.59, 19.6], [1.69, 2.39, 21.29], [0.0, 1.2, 21.29], [0.0, 0.0, 22.98], [1.69, 3.59, 22.98], [1.69, 2.39, 24.67], [0.0, 1.2, 24.67], [0.0, 9.55, 26.32], [1.7, 3.6, 26.36], [1.7, 2.38, 28.0], [0.01, 1.2, 27.98], [0.07, 0.11, 29.67], [1.62, 3.53, 29.76], [1.69, 6.9, 8.14], [6.76, 5.9, 7.62], [6.76, 9.56, 9.44], [1.69, 8.39, 9.46], [1.69, 7.16, 11.16], [0.0, 5.97, 11.14], [0.0, 4.78, 12.84], [1.69, 8.37, 12.84], [1.69, 7.17, 14.53], [0.0, 5.98, 14.53], [0.0, 4.78, 16.22], [1.69, 8.37, 16.22], [1.69, 7.17, 17.91], [0.0, 5.98, 17.91], [0.0, 9.56, 19.6], [1.69, 8.37, 19.6], [1.69, 7.17, 21.29], [0.0, 5.98, 21.29], [0.0, 4.78, 22.98], [1.69, 8.37, 22.98], [1.69, 7.17, 24.67], [0.0, 5.98, 24.67], [0.0, 4.8, 26.4], [1.67, 8.35, 26.35], [1.68, 7.16, 28.07], [6.74, 5.98, 28.16], [6.64, 4.66, 29.82], [1.74, 8.48, 29.63], [5.07, 2.12, 8.14], [3.38, 1.12, 7.62], [3.38, 4.78, 9.44], [5.07, 3.61, 9.46], [5.07, 2.38, 11.16], [3.38, 1.19, 11.14], [3.38, 0.0, 12.84], [5.07, 3.59, 12.84], [5.07, 2.39, 14.53], [3.38, 1.2, 14.53], [3.38, 0.0, 16.22], [5.07, 3.59, 16.22], [5.07, 2.39, 17.91], [3.38, 1.2, 17.91], [3.38, 4.78, 19.6], [5.07, 3.59, 19.6], [5.07, 2.39, 21.29], [3.38, 1.2, 21.29], [3.38, 0.0, 22.98], [5.07, 3.59, 22.98], [5.07, 2.39, 24.67], [3.38, 1.2, 24.67], [3.37, 9.53, 26.36], [5.07, 3.59, 26.34], [5.05, 2.31, 27.92], [3.37, 1.17, 28.05], [3.48, 0.04, 29.84], [5.0, 3.45, 29.61], [5.07, 6.9, 8.14], [3.38, 5.9, 7.62], [3.38, 9.56, 9.44], [5.07, 8.39, 9.46], [5.07, 7.16, 11.16], [3.38, 5.97, 11.14], [3.38, 4.78, 12.84], [5.07, 8.37, 12.84], [5.07, 7.17, 14.53], [3.38, 5.98, 14.53], [3.38, 4.78, 16.22], [5.07, 8.37, 16.22], [5.07, 7.17, 17.91], [3.38, 5.98, 17.91], [3.38, 9.56, 19.6], [5.07, 8.37, 19.6], [5.07, 7.17, 21.29], [3.38, 5.98, 21.29], [3.38, 4.78, 22.98], [5.07, 8.37, 22.98], [5.07, 7.17, 24.67], [3.38, 5.98, 24.67], [3.39, 4.78, 26.35], [5.08, 8.36, 26.36], [5.1, 7.23, 28.08], [3.39, 6.06, 28.05], [3.32, 4.51, 29.26], [5.17, 8.43, 29.77], [0.65, 3.52, 47.87], [2.62, 4.52, 48.41], [3.72, 3.74, 46.53], [5.94, 4.56, 46.46], [0.34, 3.74, 44.58], [0.32, 1.37, 44.61], [3.72, 3.74, 42.74], [5.94, 4.56, 42.74], [0.34, 3.74, 40.87], [2.56, 4.56, 40.87], [3.72, 3.74, 39.01], [5.94, 4.56, 39.01], [0.34, 3.74, 37.14], [0.3, 1.37, 37.14], [3.76, 3.73, 35.31], [5.97, 4.59, 35.29], [0.42, 3.9, 33.4], [0.1, 1.55, 33.51], [3.49, 3.21, 31.53], [6.16, 5.03, 31.65], [2.91, 6.71, 47.87], [4.87, 7.71, 48.41], [5.98, 6.93, 46.53], [1.44, 7.75, 46.46], [2.6, 6.93, 44.58], [2.57, 4.56, 44.61], [5.97, 6.93, 42.74], [1.43, 7.75, 42.74], [2.59, 6.93, 40.87], [4.81, 7.75, 40.87], [5.97, 6.93, 39.01], [1.43, 7.75, 39.01], [2.59, 6.93, 37.14], [2.56, 4.56, 37.14], [6.05, 6.92, 35.36], [1.48, 7.72, 35.22], [2.73, 6.8, 33.39], [2.71, 4.44, 33.36], [5.9, 7.26, 31.71], [1.44, 7.7, 31.71], [5.16, 0.33, 47.87], [0.36, 1.33, 48.41], [1.47, 0.55, 46.53], [3.69, 1.37, 46.46], [4.85, 0.55, 44.58], [4.82, 7.74, 44.61], [1.46, 0.56, 42.74], [3.69, 1.37, 42.74], [4.84, 0.56, 40.87], [0.3, 1.37, 40.87], [1.46, 0.56, 39.01], [3.69, 1.37, 39.01], [4.84, 0.56, 37.14], [4.81, 7.75, 37.14], [1.41, 0.55, 35.23], [3.61, 1.38, 35.3], [4.7, 0.54, 33.43], [4.8, 7.8, 33.62], [0.68, 1.06, 31.38], [3.26, 0.91, 31.57]], "largest_force_eV_per_A": 0.014}, "run_times": ["structure search with the learned potential PET-MAD and D3 (172 atoms): 365 s on 16 vCPUs (AMD EPYC).", "r²SCAN+rVV10 potentials and edges of a bulk crystal in our DFT code, 2 runs (2 atoms): 4 s each on 16 vCPUs (AMD EPYC).", "HSE06 band edges of a bulk crystal in our DFT code, 2 runs (2 atoms): 8 to 9 s each on 16 vCPUs (Intel Xeon).", "r²SCAN+rVV10 relaxation of a slab in our DFT code, 3 runs (60 to 172 atoms): 44 to 607 s each on 16 vCPUs (AMD EPYC).", "r²SCAN+rVV10 single point of a slab in our DFT code, 3 runs (60 to 172 atoms): 30 to 214 s each on 16 vCPUs (AMD EPYC)."]}